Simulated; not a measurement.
{"reaction": "In(CH3)3 + CH3CH2OH → In(CH3CH2O)(CH3)2 + CH4", "what": "Protolysis in the gas: the CH3CH2O of CH3CH2OH takes the place of CH3 on In, and that leaves with its H.", "about": "One reaction of two uncharged molecules in the gas. The first is a precursor for atomic layer or chemical vapour deposition, a fragment of one or the product of its earlier exchanges, and the other a co-reactant, etchant, by-product or radical that it may meet. Such reactions run where doses overlap, and are only analogues of those on a surface. The reaction was listed by rule, so the same pair may react faster in another way, and its molecules may never have been made. Each is taken as a monomer, though some, such as BH3 and many of Al's, dimerise. Formulas show which atoms are joined, and no multiple bonds.", "method": {"program": "PySCF 2.15.1, in Gaussian basis sets with density fitting. Elements beyond Kr have scalar-relativistic core potentials, and lighter ones no relativity.", "search": "The learned potential OrbMol-v2 searched each molecule's shapes, conformers and spins. It sought the path from random guesses with the bonds half made, and by drawing the free molecules together, and followed each saddle down on both sides. Isomers of one complex are taken to interconvert freely.", "structures": "The lowest few forms of each molecule and the lowest path's saddles were relaxed in ωB97X-D3(BJ), in def2-TZVP with def2-SVP on C and H. So were that path's intermediates, and the reactants' complex and the deepest one where the potential binds them by over 34 kJ/mol, in one whole spin. That functional also gave the harmonic vibrations (by finite differences), the dipoles, the Mayer bond orders and the Hirshfeld charges, whose free atoms are spherical, spin-restricted Hartree–Fock ones.", "energies": "Single points on those structures in def2-TZVPD, with no counterpoise correction. ωB97M-V is the main method, and each molecule has the spin that is lowest in it. Open shells are unrestricted, and so is a singlet saddle, pair's complex or molecule with a partly filled d shell, where ωB97X-D3(BJ) finds that lower. Those states were tested for stability only in that functional, from which the others start. The d⁰ molecules of Cr, Ru and Os were tested too, unless a doubt says otherwise, but are taken as open shells only where all four functionals prefer that by 8 kJ/mol or more, since exact exchange favours it. Other singlet molecules are restricted and untested. r²SCAN has no exact exchange, and usually puts barriers too low. Spin–orbit coupling is left out, but for the levels of free O, OH and halogen atoms, which are from separate first-order PBE0 runs in our DFT code.", "CCSD(T)": "On restricted Hartree–Fock orbitals with a frozen core, in def2-TZVPP, plus MP2's change on going to def2-QZVPP. It isn't extrapolated to a complete basis. Transition metals' outer s and p shells, and the d shells of Ga to Br and In to I, are correlated in these valence bases with no counterpoise correction, which overbinds their saddles and complexes (by up to 26 kJ/mol, or 39%, in a few tests in MP2).", "thermal_terms": "Ideal gases at 1 bar, of rigid rotors with unscaled harmonic vibrations, each in one conformer. The entropy of modes under about 100 cm⁻¹ is damped by Grimme's formula. All the methods share these terms.", "rates": "Transition-state theory from the free reactants over each saddle, with Eckart's tunnelling. That is in series with their meeting, as hard spheres 5 Å across, and with the products' parting, by detailed balance with such a meeting (or for a single product, with its falling apart at kT/h). They're forward rates, in the limit of high pressure, with any complex in a steady state. An error of 10 kJ/mol changes one eightfold at 300 °C. The shared entropies' error can be tenfold too, and isn't in the spread."}, "known_errors": ["Against measurements on small molecules, ωB97M-V missed three of our five marks. Its reaction enthalpies are off by 7 kJ/mol on average (8%) in 27 cases with no transition metal, which passed, and by 20 (24%) in 14 with one, which missed. Its 16 rates of abstraction are off threefold on average, which passed. Its 12 other rates are off twentyfold, and their changes between like cases by 106%, which missed. The worst are its only two of transition metals: Ti(NMe2)4 with NH3 is ten million times too slow, for no known reason, and Fe(CO)4 with H2, which changes spin, 20,000 times too fast. Its 20 activation energies are off by 7 kJ/mol (42%), which missed. In that order CCSD(T), which lacks that Ti case, is off by 6%, 16%, elevenfold, eightfold and 21%. Four more cases have no calculated rate. Nearly all the rates are of silanes and germanes, and none is of Mo, W, Ru, Rh or Ir, nor of an exchange between centres, a silylation, an addition to an oxo or a transfer of O.", "In 47 random cases with a rate, most of them small, a separate search from other random starts gave one over ten times higher in 1 (2%), by 300,000 times, and over ten times lower in 2.", "DFT refines only the potential's lowest saddle for a stage, unless that fails. "], "molecules": {"In(CH3)3": {"spin": "singlet", "reacting_bonds": ["In–C 2.15 Å, order 1.03"], "charges_e": ["In +0.60"], "dipole_D": 0.01, "symmetry_number": 6}, "CH3CH2OH": {"spin": "singlet", "reacting_bonds": ["H–O 0.96 Å, order 0.98"], "dipole_D": 1.66, "symmetry_number": 1}, "In(CH3CH2O)(CH3)2": {"spin": "singlet", "reacting_bonds": ["In–O 2.00 Å, order 0.88"], "charges_e": ["In +0.65"], "dipole_D": 2.28, "symmetry_number": 1}, "CH4": {"spin": "singlet", "reacting_bonds": ["H–C 1.10 Å, order 1.00"], "dipole_D": 0.0, "symmetry_number": 12}}, "reaction_enthalpy_at_298_K_kJ_mol": {"ωB97M-V": -70.7, "PW6B95-D3(BJ)": -75.0, "PBE0-D3(BJ)": -68.4, "r²SCAN-D4": -80.6, "CCSD(T)": -75.5, "range": "12.2 kJ/mol, 16% of their mean size", "signs": "agree"}, "of_which_zero_point_kJ_mol": 0.3, "reaction_entropy_at_298_K_J_mol_K": -35.4, "ωB97M-V_reaction_free_energy_at_1_bar_kJ_mol": {"100 °C": -57.3, "200 °C": -53.3, "300 °C": -49.2, "400 °C": -45.0}, "paths": [{"whole_spin": "singlet", "tries": 176, "path": "The lowest found. A lower one may exist.", "stages": [{"saddle_between": "the reactants' complex and the products' complex, by descents on the potential, whose saddle is like this one", "imaginary_mode_cm-1": "1348i", "enthalpy_over_the_free_reactants_at_298_K_kJ_mol": {"ωB97M-V": 30.0, "PW6B95-D3(BJ)": 32.0, "PBE0-D3(BJ)": 23.6, "r²SCAN-D4": 9.7, "CCSD(T)": 23.8, "range": "22.3 kJ/mol, 94% of their mean size", "signs": "agree"}, "of_which_zero_point_kJ_mol": -5.1, "entropy_at_298_K_J_mol_K": -175.5, "parting": ["In–C 2.42 Å, order 0.53", "H–O 1.22 Å, order 0.45"], "forming": ["In–O 2.21 Å, order 0.41", "H–C 1.44 Å, order 0.47"], "charge_on_the_first_reactants_atoms_e": 0.09, "structure_Å": "In 0.00 0.00 0.00; C -2.11 0.22 -0.22; H -2.38 1.27 0.00; H -2.44 -0.02 -1.24; H -2.64 -0.43 0.48; C 0.56 0.74 2.23; H 0.21 -0.28 2.46; H -0.10 1.41 2.81; H 1.58 0.79 2.67; C 1.49 -1.42 -0.57; H 1.39 -2.34 0.02; H 1.40 -1.69 -1.63; H 2.49 -1.01 -0.40; C 2.30 1.99 -2.00; H 3.33 2.15 -2.36; H 1.64 2.69 -2.53; H 2.01 0.96 -2.28; C 2.21 2.19 -0.50; H 2.88 1.48 0.02; H 2.55 3.21 -0.24; O 0.88 2.02 -0.05; H 0.81 1.56 1.08"}], "lowest_complexes_found": [{"what": "the reactants' complex", "enthalpy_over_the_free_reactants_at_298_K_kJ_mol": {"ωB97M-V": -50.9, "PW6B95-D3(BJ)": -44.3, "PBE0-D3(BJ)": -45.1, "r²SCAN-D4": -50.5, "range": "6.6 kJ/mol, 14% of their mean size", "signs": "agree"}, "entropy_at_298_K_J_mol_K": -160.9, "parting": ["In–C 2.17 Å, order 1.03", "H–O 0.96 Å, order 0.95"], "forming": ["In–O 2.42 Å, order 0.19", "H–C 3.02 Å, order 0.00"], "charge_on_the_first_reactants_atoms_e": -0.2}]}], "rates": {"°C": [100, 200, 300, 400], "log10_rate_constant_cm3_per_molecule_and_s": {"ωB97M-V": [-19.3, -18.5, -17.9, -17.4], "PW6B95-D3(BJ)": [-19.6, -18.7, -18.1, -17.6], "PBE0-D3(BJ)": [-18.4, -17.8, -17.3, -16.9], "r²SCAN-D4": [-16.6, -16.3, -16.1, -15.9], "CCSD(T)": [-18.4, -17.8, -17.3, -16.9], "range": [3.0, 2.4, 2.0, 1.7]}, "ωB97M-V_log10_chance_per_collision": [-9.9, -9.1, -8.5, -8.1], "ωB97M-V_limited_at_300_°C_by": "a saddle", "ωB97M-V_tunnelling_factor_at_the_highest_saddle": [3.4, 2.1, 1.7, 1.4]}, "run_times": ["search over shapes, conformers and spins, with the learned potential OrbMol-v2, 4 runs (5 to 17 atoms): 9 to 49 s each on 4 vCPUs (AMD EPYC, Intel Xeon).", "ωB97X-D3(BJ) relaxations and vibrations, and single points in four functionals, in PySCF, 3 runs (5 to 13 atoms): 15 to 356 s each on 4 vCPUs (AMD EPYC, Intel Xeon).", "ωB97X-D3(BJ) relaxations and vibrations, and single points in four functionals, in PySCF (17 atoms): 536 s on 8 vCPUs (AMD EPYC).", "search for a reaction's path, with the learned potential OrbMol-v2, 2 runs (22 atoms): 436 to 482 s each on 16 vCPUs (Intel Xeon).", "ωB97X-D3(BJ) saddle search and vibrations, and single points in four functionals, in PySCF (22 atoms): 990 s on 8 vCPUs (AMD EPYC).", "ωB97X-D3(BJ) relaxation of a complex, its vibrations, and single points in four functionals, in PySCF (22 atoms): 1,249 s on 8 vCPUs (AMD EPYC).", "CCSD(T) in a triple-zeta basis, and MP2 in that and a quadruple-zeta one, in PySCF (22 atoms): 4,561 s on 32 vCPUs (AMD EPYC).", "CCSD(T) in a triple-zeta basis, and MP2 in that and a quadruple-zeta one, in PySCF (13 atoms): 517 s on 8 vCPUs (AMD EPYC).", "CCSD(T) in a triple-zeta basis, and MP2 in that and a quadruple-zeta one, in PySCF, 2 runs (5 to 9 atoms): 7 to 73 s each on 4 vCPUs (AMD EPYC, Intel Xeon).", "CCSD(T) in a triple-zeta basis, and MP2 in that and a quadruple-zeta one, in PySCF (17 atoms): 2,632 s on 16 vCPUs (Intel Xeon)."]}